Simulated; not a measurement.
{"reaction": "Sn(CH3)4 + SiF2 → Sn(SiF2CH3)(CH3)3", "what": "Insertion in the gas: SiF2 inserts into the Sn–CH3 bond.", "about": "One reaction of two uncharged molecules in the gas. The first is a precursor for atomic layer or chemical vapour deposition, a fragment of one or the product of its earlier exchanges, and the other a co-reactant, etchant, by-product or radical that it may meet. Such reactions run where doses overlap, and are only analogues of those on a surface. The reaction was listed by rule, so the same pair may react faster in another way, and its molecules may never have been made. Each is taken as a monomer, though some, such as BH3 and many of Al's, dimerise. Formulas show which atoms are joined, and no multiple bonds.", "method": {"program": "PySCF 2.15.1, in Gaussian basis sets with density fitting. Elements beyond Kr have scalar-relativistic core potentials, and lighter ones no relativity.", "search": "The learned potential OrbMol-v2 searched each molecule's shapes, conformers and spins. It sought the path from random guesses with the bonds half made, and by drawing the free molecules together, and followed each saddle down on both sides. Isomers of one complex are taken to interconvert freely.", "structures": "The lowest few forms of each molecule and the lowest path's saddles were relaxed in ωB97X-D3(BJ), in def2-TZVP with def2-SVP on C and H. So were that path's intermediates, and the reactants' complex and the deepest one where the potential binds them by over 34 kJ/mol, in one whole spin. That functional also gave the harmonic vibrations (by finite differences), the dipoles, the Mayer bond orders and the Hirshfeld charges, whose free atoms are spherical, spin-restricted Hartree–Fock ones.", "energies": "Single points on those structures in def2-TZVPD, with no counterpoise correction. ωB97M-V is the main method, and each molecule has the spin that is lowest in it. Open shells are unrestricted, and so is a singlet saddle, pair's complex or molecule with a partly filled d shell, where ωB97X-D3(BJ) finds that lower. Those states were tested for stability only in that functional, from which the others start. The d⁰ molecules of Cr, Ru and Os were tested too, unless a doubt says otherwise, but are taken as open shells only where all four functionals prefer that by 8 kJ/mol or more, since exact exchange favours it. Other singlet molecules are restricted and untested. r²SCAN has no exact exchange, and usually puts barriers too low. Spin–orbit coupling is left out, but for the levels of free O, OH and halogen atoms, which are from separate first-order PBE0 runs in our DFT code.", "CCSD(T)": "On restricted Hartree–Fock orbitals with a frozen core, in def2-TZVPP, plus MP2's change on going to def2-QZVPP. It isn't extrapolated to a complete basis. Transition metals' outer s and p shells, and the d shells of Ga to Br and In to I, are correlated in these valence bases with no counterpoise correction, which overbinds their saddles and complexes (by up to 26 kJ/mol, or 39%, in a few tests in MP2).", "thermal_terms": "Ideal gases at 1 bar, of rigid rotors with unscaled harmonic vibrations, each in one conformer. The entropy of modes under about 100 cm⁻¹ is damped by Grimme's formula. All the methods share these terms.", "rates": "Transition-state theory from the free reactants over each saddle, with Eckart's tunnelling. That is in series with their meeting, as hard spheres 5 Å across, and with the products' parting, by detailed balance with such a meeting (or for a single product, with its falling apart at kT/h). They're forward rates, in the limit of high pressure, with any complex in a steady state. An error of 10 kJ/mol changes one eightfold at 300 °C. The shared entropies' error can be tenfold too, and isn't in the spread."}, "known_errors": ["Against measurements on small molecules, ωB97M-V missed three of our five marks. Its reaction enthalpies are off by 7 kJ/mol on average (8%) in 27 cases with no transition metal, which passed, and by 20 (24%) in 14 with one, which missed. Its 16 rates of abstraction are off threefold on average, which passed. Its 12 other rates are off twentyfold, and their changes between like cases by 106%, which missed. The worst are its only two of transition metals: Ti(NMe2)4 with NH3 is ten million times too slow, for no known reason, and Fe(CO)4 with H2, which changes spin, 20,000 times too fast. Its 20 activation energies are off by 7 kJ/mol (42%), which missed. In that order CCSD(T), which lacks that Ti case, is off by 6%, 16%, elevenfold, eightfold and 21%. Four more cases have no calculated rate. Nearly all the rates are of silanes and germanes, and none is of Mo, W, Ru, Rh or Ir, nor of an exchange between centres, a silylation, an addition to an oxo or a transfer of O.", "In 47 random cases with a rate, most of them small, a separate search from other random starts gave one over ten times higher in 1 (2%), by 300,000 times, and over ten times lower in 2.", "DFT refines only the potential's lowest saddle for a stage, unless that fails. "], "molecules": {"Sn(CH3)4": {"spin": "singlet", "reacting_bonds": ["Sn–C 2.14 Å, order 1.02"], "charges_e": ["Sn +0.52"], "dipole_D": 0.0, "symmetry_number": 12}, "SiF2": {"spin": "singlet", "dipole_D": 1.09, "symmetry_number": 2}, "Sn(SiF2CH3)(CH3)3": {"spin": "singlet", "reacting_bonds": ["Sn–Si 2.54 Å, order 0.88", "Si–C 1.85 Å, order 1.13"], "charges_e": ["Sn +0.41", "Si +0.39"], "dipole_D": 2.33, "symmetry_number": 1}}, "the_parted_bond_in_the_product": "Sn–C 3.76 Å, order 0.00", "reaction_enthalpy_at_298_K_kJ_mol": {"ωB97M-V": -161.9, "PW6B95-D3(BJ)": -174.7, "PBE0-D3(BJ)": -190.3, "r²SCAN-D4": -194.5, "CCSD(T)": -169.5, "range": "32.6 kJ/mol, 18% of their mean size", "signs": "agree"}, "of_which_zero_point_kJ_mol": 8.4, "reaction_entropy_at_298_K_J_mol_K": -147.8, "ωB97M-V_reaction_free_energy_at_1_bar_kJ_mol": {"100 °C": -106.0, "200 °C": -90.3, "300 °C": -74.5, "400 °C": -58.9}, "paths": [{"whole_spin": "singlet", "tries": 128, "path": "The lowest found. A lower one may exist.", "stages": [{"saddle_between": "the reactants' complex and the product, by descents on the potential, whose saddle is like this one", "imaginary_mode_cm-1": "324i", "enthalpy_over_the_free_reactants_at_298_K_kJ_mol": {"ωB97M-V": 82.6, "PW6B95-D3(BJ)": 65.7, "PBE0-D3(BJ)": 57.5, "r²SCAN-D4": 48.5, "CCSD(T)": 79.3, "range": "34.1 kJ/mol, 51% of their mean size", "signs": "agree"}, "of_which_zero_point_kJ_mol": 4.8, "entropy_at_298_K_J_mol_K": -166.3, "parting": ["Sn–C 2.44 Å, order 0.45"], "forming": ["Sn–Si 2.65 Å, order 0.63", "Si–C 2.17 Å, order 0.66"], "charge_on_the_first_reactants_atoms_e": 0.2, "structure_Å": "Sn 0.00 0.00 0.00; C -0.64 1.44 -1.42; H -0.24 1.17 -2.41; H -0.26 2.43 -1.15; H -1.74 1.46 -1.48; C -1.44 -1.58 -0.03; H -1.14 -2.42 0.62; H -1.61 -1.97 -1.04; H -2.40 -1.19 0.35; C 0.32 0.50 2.04; H 1.10 -0.15 2.45; H 0.65 1.55 2.12; H -0.61 0.36 2.62; C 1.56 -1.65 -0.90; H 2.57 -1.90 -1.25; H 1.36 -2.34 -0.06; H 0.88 -1.87 -1.74; F 3.10 0.24 -2.17; Si 2.56 0.26 -0.64; F 3.77 -0.43 0.19"}]}], "rates": {"°C": [100, 200, 300, 400], "log10_rate_constant_cm3_per_molecule_and_s": {"ωB97M-V": [-26.7, -24.0, -22.3, -21.0], "PW6B95-D3(BJ)": [-24.3, -22.2, -20.7, -19.7], "PBE0-D3(BJ)": [-23.1, -21.3, -20.0, -19.1], "r²SCAN-D4": [-21.9, -20.3, -19.2, -18.4], "CCSD(T)": [-26.2, -23.7, -22.0, -20.8], "range": [4.8, 3.7, 3.1, 2.6]}, "ωB97M-V_log10_chance_per_collision": [-17.2, -14.6, -12.9, -11.6], "ωB97M-V_limited_at_300_°C_by": "a saddle", "ωB97M-V_tunnelling_factor_at_the_highest_saddle": [1.1, 1.0, 1.0, 1.0]}, "doubts": ["A single product has to lose its energy in collisions, so at a reactor's low pressure the rate can be far lower, or the product may fall apart in another way."], "run_times": ["search over shapes, conformers and spins, with the learned potential OrbMol-v2, 3 runs (3 to 20 atoms): 10 to 51 s each on 4 vCPUs (AMD EPYC).", "ωB97X-D3(BJ) relaxations and vibrations, and single points in four functionals, in PySCF, 2 runs (17 to 20 atoms): 384 to 1,332 s each on 8 vCPUs (AMD EPYC).", "ωB97X-D3(BJ) relaxations and vibrations, and single points in four functionals, in PySCF (3 atoms): 40 s on 4 vCPUs (AMD EPYC).", "search for a reaction's path, with the learned potential OrbMol-v2, 2 runs (20 atoms): 492 to 663 s each on 16 vCPUs (AMD EPYC).", "ωB97X-D3(BJ) saddle search and vibrations, and single points in four functionals, in PySCF (20 atoms): 1,329 s on 8 vCPUs (Intel Xeon).", "CCSD(T) in a triple-zeta basis, and MP2 in that and a quadruple-zeta one, in PySCF, 2 runs (20 atoms): 4,650 to 5,451 s each on 32 vCPUs (AMD EPYC).", "CCSD(T) in a triple-zeta basis, and MP2 in that and a quadruple-zeta one, in PySCF (17 atoms): 1,463 s on 16 vCPUs (AMD EPYC).", "CCSD(T) in a triple-zeta basis, and MP2 in that and a quadruple-zeta one, in PySCF (3 atoms): 43 s on 4 vCPUs (AMD EPYC)."]}